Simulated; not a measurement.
{"formula": "BaCrO4", "space_group": "P2_1/c", "property": "band gap", "method": {"name": "HSE06, without phonons or spin–orbit coupling, but for the values that name the coupling", "program": "dft", "known_error": "We have no test on chromates, and in our tests on 35 oxides of other early transition metals with wide gaps, HSE06 lay 1.0 eV above the measured edge of absorption on average."}, "notes": ["The chromate ion also absorbs light below this gap, by an excitation within the ion, so the gap is no edge of absorption.", "HSE06's band edges were sought on its k-mesh, at points where the ground state's bands lie at or near their edges, and where its own levels pointed to a narrower gap. So a place that symmetry doesn't fix is usually taken from those bands, and is only rough.", "Coordinates of k are in the reciprocal axes of the conventional cell."], "values": {"band_gap_eV": 4.37, "gap_type": "indirect", "valence_top_at": "zone-boundary point k = (0.5, 0, 0)", "conduction_bottom_at": "near k = (0.04, 0, −0.36)", "least_direct_gap_eV": 4.41, "least_direct_gap_at": "near k = (0.5, 0.1, 0)", "band_gap_with_spin_orbit_eV": 4.37}, "measured": ["Measured on BaCrO4 (Pnma): band gap 2.63 eV.", "Measured on BaCrO4 (Pnma): band gap 2.6 eV."], "structure": {"cell": {"a": 7.006, "b": 7.715, "c": 9.024, "beta": 127.08}, "sites": [["Ba", "4e", 0.1723, 0.1623, 0.2752], ["Cr", "4e", 0.3039, 0.6704, 0.1935], ["O", "4e", 0.1102, 0.669, 0.6216], ["O", "4e", 0.2112, 0.5128, 0.2573], ["O", "4e", 0.3131, 0.6122, 0.0233], ["O", "4e", 0.4251, 0.2298, 0.1353]], "relaxed_in": "r²SCAN", "starting_structure": "a guess, made by putting other elements into another crystal's structure, and relaxing or resizing it with learned potentials"}, "ground_state": {"method": "r²SCAN", "program": "dft", "energy_above_hull_meV_per_atom": 0, "band_gap_eV": 3.22, "magnetic_order": "none"}, "notes_on_the_results": {"notes": ["Spin–orbit coupling doesn't change the gap in r²SCAN on this structure, and so is taken not to change HSE06's."]}, "run_times": {"this_property": ["HSE06 single point with band energies (24 atoms, 16 k-points, bands at 9 k-points): 29 s on 16 vCPUs (AMD EPYC).", "r²SCAN+SOC single point with band energies (24 atoms, 24 k-points, with a search for the band edges over many further k-points): 22 s on 16 vCPUs (AMD EPYC).", "Together these used 14 vCPU-minutes.", "Of these, the runs added for a study of the band edges with spin–orbit coupling (methods run: r²SCAN+SOC) used 5.9 vCPU-minutes.", "A calculation may also rest on runs that weren't added for it."]}}